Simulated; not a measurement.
{"material": "Pmc2₁ AlGaN₂(010) [wurtzite (10-10)] on I-42d SiO₂(001)", "family": "junctions of semiconductors and insulators", "design": {"substrate": "SiO2 I-42d", "film": "AlGaN2", "fit": 1}, "method": "One abrupt interface between two stoichiometric slabs in vacuum, at 0 K, with the film strained to the substrate. Indices are on the axes of each space group's standard setting. Each crystal was relaxed beforehand in r²SCAN+rVV10 in VASP. The learned potential PET-MAD ranked its faces and endings, and with D3 chose the arrangement, and but for magnetic metals and some other magnets set the film's thinning and inner displacements and each slab's far face, which DFT holds as they are. r²SCAN+rVV10 in our DFT code (PAW, 480 eV, dipole correction) relaxed up to 6 Å on each side of the interface, and the same atoms of each slab alone, for up to three pairs of endings. The values are those of the pair with the highest work of separation less the cost of its two cuts, which is the potential's less what the bare slabs gain in DFT. That pair's bare substrate is then looked up in a table, made once beforehand, of the slabs that this library's calculations relaxed for the same cut of that face. The lowest in the same cell and on the same k-mesh is taken, unless one on another mesh, or in a smaller cell that tiles this one, is clearly lower. Any with more paired anions is passed over. The table's slab is run as it stands, in this cell and on this k-mesh, and here it's 0.73 J/m² lower than the search's own. So the work of separation, the substrate's bare levels and the dipole are that slab's. The bare film is the search's own, and may not be its lowest. The field that carries the joined cell's band edges to the interface is still fitted with the search's own slab. Band edges are those of the unstrained bulk crystals in HSE06, plus any spin–orbit shift, lined up by the atoms' potentials in each slab's middle, and followed to the interface along any field there. The spin–orbit shifts of AlGaN₂ are from r²SCAN in VASP.", "check_against_measurements": {"summary": "The valence offsets were compared with published measurements on 103 pairs, whatever face was measured, and the conduction offsets on 40, many of them derived from measured gaps. They were 0.91 and 0.93 eV off (root mean square). Half of the valence offsets were within 0.38 eV, but 19 missed by over 1 eV, and the worst by 3.9 eV. Sorted afterwards, those with a face that is said to be made neutral by a partly filled plane, or with a warning of a field, did no better than predicting no change, and those with a gap of over 6 eV were about 1.2 eV off. The work and the dipole are unchecked. About a fifth of the library was added after this comparison: most of its magnets, ordered alloys and semimetals, every crystal of over 24 atoms, and those with Pr, Nd or a noble gas.", "properties": {"valence offset": {"bar": "missed, with a mean error in a change of 0.92 eV, against a bar of 0.35 and 1.76 for predicting no change", "least_change_taken_as_resolved": "0.95 eV"}, "conduction offset": {"bar": "missed, with a mean error in a change of 0.70 eV, against a bar of 0.35 and 1.42 for predicting no change", "least_change_taken_as_resolved": "0.95 eV"}}}, "known_limit": "Our DFT code often warns that a k-mesh, which is shifted off Γ, lacks the crystal's symmetry. For 107 bulk crystals with that warning, the HSE06 gaps were within 0.1 eV of VASP's. Its effect on the slabs is untested.", "warnings": ["Under this face, AlGaN₂'s ordered cell has planes with unlike shares of Ga and Al, where a random alloy's are alike. So its bare levels and the values belong to this ordering and ending, and needn't be the alloy's.", "AlGaN₂ is a small ordered cell, which stands for a crystal whose mixed atoms are usually disordered. Its gap and band edges may differ from a random one's by a few tenths of an eV.", "Nothing tests how far the two crystals would react in time, or whether this interface could be grown. Other faces, endings or oxygen contents can give very different values."], "caution": "Some of these results are doubtful; see the notes after them.", "substrate": {"formula": "SiO2", "space_group": "I-42d", "lattice_lengths_A": [4.886, 4.886, 7.298], "face": "(001)", "cells_in_the_ending": 1, "outer_planes_before_relaxing": "O, Si at 0.9 Å, O₂ at 1.8 Å, Si at 2.7 Å (the cut goes through a plane of O₂, and leaves it partly filled, with O)", "on_the_relaxed_bare_face": "each element's outermost atom lies at a depth of 0.0 Å for O and 1.1 Å for Si", "hse06_gap_eV": 7.83, "r2scan_rvv10_gap_without_spin_orbit_coupling_eV": 6.53, "spin_orbit_coupling_included": false, "bare_ionisation_energy_eV": 9.82, "bare_electron_affinity_eV": 1.99}, "film": {"formula": "AlGaN2", "space_group": "Pmc2_1", "lattice_lengths_A": [3.141, 5.435, 5.088], "face": "(010)", "cells_in_the_ending": 1, "outer_planes_before_relaxing": "GaN, AlN at 0.9 Å, AlN at 2.7 Å", "on_the_relaxed_bare_face": "each element's outermost atom lies at a depth of 0.0 Å for N, 0.2 Å for Ga and 0.7 Å for Al", "note": "The lattice lengths are the unstrained crystal's, and the bare levels the strained film's.", "hse06_gap_eV": 4.39, "r2scan_rvv10_gap_without_spin_orbit_coupling_eV": 3.55, "spin_orbit_coupling_included": true, "bare_ionisation_energy_eV": 6.74, "bare_electron_affinity_eV": 2.35}, "fit": "3 cells of AlGaN₂(010) on 2 of SiO₂(001), with [001] along [100], in 47.7 Å² and 156 atoms; the film is strained by +3.7% and −4.0% in the plane and −0.1% along its normal", "values": {"valence_offset_eV": 2.37, "conduction_offset_eV": -1.07, "work_of_separation_J_per_m2": 0.9, "shortest_distance_across_A": 1.79, "interface_dipole_eV": -0.7, "alignment": "straddling (type I), with the lower conduction edge in AlGaN₂ and the higher valence edge in AlGaN₂"}, "standard_errors": {}, "definitions": {"valence_offset_eV": "The film's valence edge less the substrate's.", "conduction_offset_eV": "The film's conduction edge less the substrate's.", "work_of_separation_J_per_m2": "The energy to part the interface into two relaxed slabs, with the film still strained.", "shortest_distance_across_A": "The shortest distance between an atom of the substrate and one of the film.", "interface_dipole_eV": "How far joining raises the film's levels against the substrate's, from where a common vacuum level puts them."}, "search": ["the learned potential PET-MAD, with D3's dispersion, relaxed 32 placings, and has a work of separation of 1.86 J/m² for this one, against its own bare slabs", "SiO₂ ends, before relaxing and in one cell of its face, in O, Si at 0.9 Å, O₂ at 1.8 Å, Si at 2.7 Å (the cut goes through a plane of O₂, and leaves it partly filled, with O)", "AlGaN₂ ends, before relaxing and in one cell of its face, in GaN, AlN at 0.9 Å, AlN at 2.7 Å", "AlGaN₂'s indices are on its ordered cell's axes, and its (010) is the (10-10) face of its parent wurtzite"], "other_endings": [], "bonding": "shortest distance across 1.79 Å (N–Si, the film's atom first); contacts within 1.17 times their covalent radii and 0.7 Å of both atoms' shortest: N–Si 4.2 per nm² at 1.79–1.82 Å, Ga–O 6.3 per nm² at 1.95–2.06 Å", "structure": {"cell_A": [[4.886, 0.0, 0.0], [0.0, 9.771, 0.0], [0.0, 0.0, 51.2]], "symbols": "O Si O O Si O O Si O O Si O O Si O O Si O O Si O O Si O O Si O O Si O O Si O O Si O O Si O O Si O O Si O O Si O O Si O O Si O O Si O O Si O Ga N Al N N Al N Ga Ga N Al N N Al N Ga Ga N Al N N Al N Ga Ga N Al N N Al N Ga Ga N Al N N Al N Ga Ga N Al N N Al N Ga Ga N Al N N Al N Ga Ga N Al N N Al N Ga Ga N Al N N Al N Ga Ga N Al N N Al N Ga Ga N Al N N Al N Ga Ga N Al N N Al N Ga", "substrate_atoms": 60, "positions_from_the_learned_potential_A": [[2.18, 3.16, 6.53], [2.69, 4.27, 7.42], [4.2, 4.53, 7.84], [1.79, 0.42, 8.28], [0.33, 0.2, 8.96], [4.63, 1.56, 9.58], [0.55, 4.0, 10.14], [0.06, 2.61, 10.77], [1.2, 1.95, 11.7], [3.63, 2.93, 11.64], [2.44, 2.44, 12.6], [1.92, 3.66, 13.51], [2.97, 1.22, 13.51], [2.44, 4.89, 14.43], [3.66, 4.36, 15.34], [1.22, 0.53, 15.34], [0.0, 0.0, 16.25], [4.36, 1.22, 17.16], [0.53, 3.66, 17.16], [0.0, 2.44, 18.08], [1.22, 1.89, 18.98], [3.66, 2.98, 18.97], [2.39, 2.56, 19.86], [1.79, 3.89, 20.53], [2.9, 1.49, 20.96], [2.36, 4.9, 21.66], [3.69, 4.17, 22.27], [1.77, 0.32, 23.05], [0.36, 9.17, 23.33], [1.27, 2.87, 23.34], [2.18, 8.05, 6.53], [2.69, 9.16, 7.42], [4.2, 9.41, 7.84], [1.79, 5.3, 8.28], [0.33, 5.08, 8.96], [4.63, 6.45, 9.58], [0.55, 8.88, 10.14], [0.06, 7.49, 10.77], [1.2, 6.84, 11.7], [3.63, 7.82, 11.64], [2.44, 7.33, 12.6], [1.92, 8.55, 13.51], [2.97, 6.11, 13.51], [2.44, 9.77, 14.43], [3.66, 9.24, 15.34], [1.22, 5.41, 15.34], [0.0, 4.89, 16.25], [4.36, 6.11, 17.16], [0.53, 8.55, 17.16], [0.0, 7.33, 18.08], [1.2, 6.87, 19.05], [3.66, 7.83, 18.99], [2.42, 7.43, 19.94], [2.0, 8.78, 20.74], [2.85, 6.29, 21.0], [2.73, 0.08, 21.69], [4.19, 9.3, 22.12], [1.14, 5.22, 22.71], [0.11, 3.99, 23.21], [1.1, 7.76, 23.47], [0.08, 3.59, 44.47], [1.88, 3.59, 44.67], [2.36, 5.22, 43.92], [4.23, 5.22, 43.83], [1.8, 5.22, 42.07], [4.82, 5.22, 41.99], [4.3, 3.59, 41.2], [2.35, 3.59, 41.16], [4.81, 3.59, 39.32], [1.87, 3.59, 39.27], [2.37, 5.22, 38.43], [4.25, 5.21, 38.4], [1.8, 5.21, 36.64], [4.82, 5.22, 36.61], [4.31, 3.59, 35.77], [2.37, 3.59, 35.72], [4.81, 3.59, 33.89], [1.87, 3.59, 33.84], [2.37, 5.22, 33.0], [4.25, 5.21, 32.97], [1.8, 5.21, 31.21], [4.82, 5.22, 31.18], [4.31, 3.59, 30.34], [2.37, 3.59, 30.29], [4.81, 3.57, 28.44], [1.87, 3.58, 28.4], [2.34, 5.22, 27.52], [4.21, 5.19, 27.58], [1.69, 5.2, 25.71], [4.7, 5.29, 25.78], [4.25, 3.68, 24.81], [2.32, 3.56, 24.83], [0.08, 6.85, 44.47], [1.88, 6.85, 44.67], [2.36, 8.48, 43.92], [4.23, 8.47, 43.83], [1.8, 8.47, 42.07], [4.82, 8.48, 41.99], [4.3, 6.85, 41.2], [2.35, 6.85, 41.16], [4.81, 6.85, 39.32], [1.87, 6.85, 39.27], [2.37, 8.48, 38.43], [4.25, 8.47, 38.4], [1.8, 8.47, 36.64], [4.82, 8.48, 36.61], [4.31, 6.85, 35.77], [2.37, 6.85, 35.72], [4.81, 6.85, 33.89], [1.87, 6.85, 33.84], [2.37, 8.48, 33.0], [4.25, 8.47, 32.97], [1.8, 8.47, 31.21], [4.82, 8.48, 31.18], [4.31, 6.85, 30.34], [2.37, 6.85, 30.29], [4.79, 6.83, 28.47], [1.85, 6.83, 28.42], [2.38, 8.48, 27.64], [4.24, 8.5, 27.63], [1.77, 8.56, 25.9], [4.78, 8.38, 25.86], [4.05, 6.86, 25.11], [2.2, 6.95, 24.84], [0.08, 0.33, 44.47], [1.88, 0.33, 44.67], [2.36, 1.96, 43.92], [4.23, 1.96, 43.83], [1.8, 1.96, 42.07], [4.82, 1.96, 41.99], [4.3, 0.33, 41.2], [2.35, 0.33, 41.16], [4.81, 0.33, 39.32], [1.87, 0.34, 39.27], [2.37, 1.96, 38.43], [4.25, 1.96, 38.4], [1.8, 1.96, 36.64], [4.82, 1.96, 36.61], [4.31, 0.34, 35.77], [2.37, 0.33, 35.72], [4.81, 0.33, 33.89], [1.87, 0.34, 33.84], [2.37, 1.96, 33.0], [4.25, 1.96, 32.97], [1.8, 1.96, 31.21], [4.82, 1.96, 31.18], [4.31, 0.34, 30.34], [2.37, 0.33, 30.29], [4.83, 0.36, 28.46], [1.88, 0.36, 28.44], [2.41, 1.96, 27.58], [4.29, 1.95, 27.44], [1.88, 1.92, 25.78], [0.01, 1.96, 25.61], [4.44, 0.2, 24.75], [2.5, 0.3, 24.97]], "relaxed_positions_A": [[2.18, 3.16, 6.53], [2.69, 4.27, 7.42], [4.2, 4.53, 7.84], [1.79, 0.42, 8.28], [0.33, 0.2, 8.96], [4.63, 1.56, 9.58], [0.55, 4.0, 10.14], [0.06, 2.61, 10.77], [1.2, 1.95, 11.7], [3.63, 2.93, 11.64], [2.44, 2.44, 12.6], [1.92, 3.66, 13.51], [2.97, 1.22, 13.51], [2.44, 4.89, 14.43], [3.66, 4.36, 15.34], [1.22, 0.53, 15.34], [0.0, 0.0, 16.25], [4.36, 1.22, 17.16], [0.53, 3.66, 17.16], [0.0, 2.44, 18.08], [1.22, 1.9, 18.98], [3.66, 2.99, 18.96], [2.39, 2.57, 19.86], [1.79, 3.91, 20.53], [2.9, 1.5, 20.96], [2.37, 4.91, 21.66], [3.72, 4.18, 22.25], [1.77, 0.33, 23.04], [0.35, 9.16, 23.32], [1.29, 2.88, 23.31], [2.18, 8.05, 6.53], [2.69, 9.16, 7.42], [4.2, 9.41, 7.84], [1.79, 5.3, 8.28], [0.33, 5.08, 8.96], [4.63, 6.45, 9.58], [0.55, 8.88, 10.14], [0.06, 7.49, 10.77], [1.2, 6.84, 11.7], [3.63, 7.82, 11.64], [2.44, 7.33, 12.6], [1.92, 8.55, 13.51], [2.97, 6.11, 13.51], [2.44, 9.77, 14.43], [3.66, 9.24, 15.34], [1.22, 5.41, 15.34], [0.0, 4.89, 16.25], [4.36, 6.11, 17.16], [0.53, 8.55, 17.16], [0.0, 7.33, 18.08], [1.2, 6.86, 19.05], [3.65, 7.84, 18.98], [2.42, 7.44, 19.94], [1.99, 8.79, 20.72], [2.85, 6.3, 21.0], [2.72, 0.08, 21.68], [4.18, 9.3, 22.11], [1.16, 5.23, 22.72], [0.12, 3.99, 23.21], [1.12, 7.77, 23.45], [0.07, 3.58, 44.47], [1.88, 3.58, 44.66], [2.36, 5.21, 43.92], [4.23, 5.21, 43.83], [1.8, 5.21, 42.07], [4.82, 5.21, 41.99], [4.3, 3.58, 41.2], [2.35, 3.58, 41.16], [4.81, 3.58, 39.32], [1.86, 3.58, 39.27], [2.37, 5.21, 38.43], [4.24, 5.2, 38.4], [1.8, 5.2, 36.64], [4.82, 5.21, 36.61], [4.31, 3.58, 35.77], [2.37, 3.58, 35.72], [4.81, 3.58, 33.88], [1.86, 3.58, 33.84], [2.37, 5.21, 33.0], [4.24, 5.2, 32.97], [1.8, 5.2, 31.2], [4.82, 5.21, 31.18], [4.31, 3.58, 30.33], [2.37, 3.58, 30.29], [4.81, 3.56, 28.44], [1.86, 3.57, 28.4], [2.33, 5.21, 27.52], [4.2, 5.18, 27.58], [1.69, 5.19, 25.71], [4.69, 5.29, 25.77], [4.25, 3.67, 24.8], [2.32, 3.55, 24.82], [0.07, 6.83, 44.47], [1.88, 6.84, 44.66], [2.36, 8.46, 43.92], [4.23, 8.46, 43.83], [1.8, 8.46, 42.07], [4.82, 8.46, 41.99], [4.3, 6.83, 41.2], [2.35, 6.84, 41.16], [4.81, 6.84, 39.32], [1.86, 6.84, 39.27], [2.37, 8.47, 38.43], [4.24, 8.46, 38.4], [1.8, 8.46, 36.64], [4.82, 8.47, 36.61], [4.31, 6.84, 35.77], [2.37, 6.83, 35.72], [4.81, 6.84, 33.88], [1.86, 6.84, 33.84], [2.37, 8.47, 33.0], [4.24, 8.46, 32.97], [1.8, 8.46, 31.2], [4.82, 8.47, 31.18], [4.31, 6.84, 30.33], [2.37, 6.83, 30.29], [4.79, 6.82, 28.46], [1.84, 6.82, 28.41], [2.37, 8.47, 27.64], [4.23, 8.49, 27.63], [1.76, 8.56, 25.89], [4.77, 8.36, 25.85], [4.06, 6.85, 25.1], [2.21, 6.93, 24.84], [0.07, 0.32, 44.47], [1.88, 0.32, 44.66], [2.36, 1.95, 43.92], [4.23, 1.95, 43.83], [1.8, 1.95, 42.07], [4.82, 1.95, 41.99], [4.3, 0.32, 41.2], [2.35, 0.32, 41.16], [4.81, 0.32, 39.32], [1.86, 0.32, 39.27], [2.37, 1.95, 38.43], [4.24, 1.95, 38.4], [1.8, 1.94, 36.64], [4.82, 1.95, 36.61], [4.31, 0.32, 35.77], [2.37, 0.32, 35.72], [4.81, 0.32, 33.88], [1.86, 0.32, 33.84], [2.37, 1.95, 33.0], [4.24, 1.95, 32.97], [1.8, 1.94, 31.2], [4.82, 1.95, 31.18], [4.31, 0.32, 30.33], [2.37, 0.32, 30.29], [4.83, 0.35, 28.46], [1.88, 0.35, 28.44], [2.4, 1.95, 27.57], [4.28, 1.94, 27.43], [1.87, 1.91, 25.77], [0.0, 1.94, 25.6], [4.43, 0.19, 24.73], [2.49, 0.29, 24.96]], "largest_force_eV_per_A": 0.053}, "notes_on_the_results": {"warnings": ["SiO₂'s bare levels, and so the dipole, are those of its partly filled plane, and may be far from a real surface's. So may the line-up, where the crystals hardly bond.", "The joined cell has rearranged, moving an atom of O in SiO₂ by 1.6 Å, and another search could end elsewhere.", "Alone, the slab of SiO₂ has rearranged, moving an atom of O by 2.5 Å. Its bare levels are that slab's, and the work is measured against it.", "The method joins the film to the table's slab again only where under 0.5 J/m² of work is left, so this joined cell is the search's own, and may not be the lowest. A lower one would have a higher work, and could have another line-up and dipole.", "The comparison with measurements had each search's own bare slabs and joined cell, so it doesn't test a work that is found this way."]}, "run_times": ["structure search with the learned potential PET-MAD and D3 (156 atoms): 338 s on 16 vCPUs (AMD EPYC).", "r²SCAN+rVV10 potentials and edges of a bulk crystal in our DFT code, 2 runs (6 to 8 atoms): 5 to 6 s each on 16 vCPUs (AMD EPYC).", "HSE06 band edges of a bulk crystal in our DFT code, 2 runs (6 to 8 atoms): 7 to 8 s each on 16 vCPUs (AMD EPYC).", "r²SCAN+rVV10 relaxation of a slab in our DFT code, 3 runs (60 to 156 atoms): 52 to 348 s each on 16 vCPUs (Intel Xeon).", "r²SCAN+rVV10 single point of a slab in our DFT code, 3 runs (60 to 156 atoms): 20 to 75 s each on 16 vCPUs (Intel Xeon).", "r²SCAN+rVV10 single point of the table's slab in our DFT code (60 atoms): 19 s on 16 vCPUs (AMD EPYC).", "HSE06 band edges of SiO₂, at listed points and over the zone, in our DFT code (6 atoms): 9 s on 16 vCPUs (AMD EPYC).", "HSE06 band edges of AlGaN₂, at listed points and over the zone, in our DFT code (8 atoms): 20 s on 16 vCPUs (Intel Xeon)."]}